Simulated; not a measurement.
{"series": "Pairs of an interstitial H with a defect on a site of P in zinc-blende InP, at the charge 0", "what_changes": "the partner", "about": "These values are gathered from the members' own records, and the series may have further members that aren't given here. A pair of members is compared in the methods that have both. The methods disagree on it if two put it in opposite orders, each by more than any stated margin, and it's otherwise too close to tell if one is within that margin. Signs are counted likewise. A percentage is null where the mean size is within the margin. Agreement between methods doesn't show that they're right.", "quantities": [{"quantity": "the relaxation volume, in Å³", "methods_and_checks": ["Plane-wave PAW DFT, from supercells' stresses, with each method on its own lattice. Against measurements, and as a share of their mean size, HSE06 missed the volumes of 12 dopants in Si, Ge, GaAs and diamond by 20% on average, the pressure shifts of 16 levels in Si, Ge, GaAs and InP by 19%, and the traceless dipoles of 6 defects in Si and diamond by 26%, with every clear sign right. Most of those levels' shifts are largely the band's own. No other host was checked, and so no oxide or nitride."], "members": [{"member": "C on a site of P", "HSE06": -7.1, "DD-r²SCAN": -7.4, "r²SCAN": -7.5}, {"member": "N on a site of P", "HSE06": -6.3, "DD-r²SCAN": -6.5, "r²SCAN": -6.4}, {"member": "S on a site of P", "HSE06": 6.1, "DD-r²SCAN": 5.8, "r²SCAN": 5.7}, {"member": "Se on a site of P", "HSE06": 10.5, "DD-r²SCAN": 10.3, "r²SCAN": 10.4}, {"member": "a vacancy of P", "HSE06": -14.5, "DD-r²SCAN": -14.9, "r²SCAN": -15.0}], "agreement": {"margin": 0.7, "all methods": {"on_each_member's_sign": {"agree": 5, "disagree": 0}, "on_each_pair's_order": {"agree": 10, "disagree": 0}}, "DD-r²SCAN against HSE06": {"on_each_member's_sign": {"agree": 5, "disagree": 0}, "on_each_pair's_order": {"agree": 10, "disagree": 0}, "mean_difference": -0.28, "mean_absolute_difference_as_percent_of_the_mean_size": 3.1, "mean_absolute_difference_in_changes_between_members_as_percent_of_their_mean_size": 0.8}, "r²SCAN against HSE06": {"on_each_member's_sign": {"agree": 5, "disagree": 0}, "on_each_pair's_order": {"agree": 10, "disagree": 0}, "mean_difference": -0.3, "mean_absolute_difference_as_percent_of_the_mean_size": 3.4, "mean_absolute_difference_in_changes_between_members_as_percent_of_their_mean_size": 1.7}}}]}